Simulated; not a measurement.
{"film": "amorphous In–Ga oxide (In:Ga = 3:1)", "defect": "one H in an oxygen vacancy", "series": "Single H atoms in oxygen vacancies in amorphous In–Ga oxide (In:Ga = 3:1), from site to site", "method": "Plane-wave PAW DFT in our DFT code, at the one k-point (¼, ¼, ¼) and at the film's own fixed lattice. r²SCAN found the structures, with the middle of a smooth cutoff at 330 eV in the searches and then at 540 eV. HSE06, DD-PBE0 and HISS are single points at those structures, at 510 eV. DD-PBE0 has 1/ε∞ = 0.255 of exact exchange, by the film's calculated ε∞, and HISS is a double range-separated hybrid. An even number of electrons was relaxed without spin, and then tested for a lower magnetic state in r²SCAN, but in the hybrids only at saddles with a narrow gap. \"HSE06, relaxed\" is no single point, but has each structure converged again in HSE06. At each charge DFT relaxed starting structures about the site, and for a full shell that stayed there a learned potential proposed more. The lowest form at the site was taken, which needn't be the lowest in the cell. Where hops were searched, it then settled, step by step, into any lower minimum that it reaches with its electrons kept, either over less than 0.2 eV or, if that minimum is no hop away, by a way no higher than its lowest hop. Values are for the settled form unless they say otherwise. Only forms with the H on metal were searched, and a hydroxyl beside trapped electrons may lie lower. Further electrons count as the defect's if a metal within 4.2 Å of the H has a good share of them, so their trap may be a new bond beside it. Some starts at −1 moved metals or an O by 1 to 3 Å to make room for one, and how fast such a form arises is unknown. The learned potential followed up only the first round of those starts, and only where that gave a new or lower form. A hop moves an O or H by over 1.5 Å to another site, or changes what an H is bonded to. It keeps any trapped electrons at every minimum and saddle on its way, and in r²SCAN has a barrier back of at least 0.15 eV. Its barrier is r²SCAN's highest saddle over the start, with no zero-point energy or correction for images. Where it has several, those within 0.1 eV of that one were tested too, and some lower ones, as where its prefactor is large. Its rate adds the waiting time over any of them that lengthens the wait by a quarter or more in some method. An untested one may still be the slowest. A rate is along that one way, and counts no time in any minimum but the start. A hop's end may fall further. A single hop may be undone, so these aren't the activation energies of diffusion. Climbing-image nudged elastic bands (NEBs) ran towards the likeliest neighbouring minima. A saddle was sought at each hump, and any that converged was relaxed down both sides, until saddles, or NEBs with no hump, joined the two ends, or a few rounds had run. The lowest hops found are given, with each sort of end in turn. Rates are from harmonic transition-state theory with quantum modes and no thermal expansion, times Skodje and Truhlar's tunnelling factor for a parabolic barrier. A prefactor is one saddle's rate divided by exp(−barrier/kT), so it includes the zero-point energy, which the barrier leaves out. Every method's rate has r²SCAN's prefactor, in which any other mode within 15 cm⁻¹ of zero counts as 15. The modes are the whole cell's, at the lower cutoff. Structures and charges are r²SCAN's. In, Ga and Zn count as bonded to O within 2.65, 2.35 and 2.5 Å, and to H within 2.45, 2.2 and 2.25. A bond to O is broken or made if it passes that by 0.15 Å on both sides. Coordinates are in Å from the O, the vacant site, the H or the middle of two H.", "film's_making": "The film is modelled by 8 cubic, periodic and stoichiometric cells of 180 atoms, with no surface and no hydrogen of their own. A learned potential cooled each from a melt, at 10 K/ps from 1,900 to 700 K, at no pressure. r²SCAN relaxed the cells to zero pressure, though a cube keeps a shear stress of about 1 GPa, and aged them: it put a vacancy (neutral, and +2) or a proton at each O, or a hydride beside each metal atom, relaxed, undid that and relaxed again, and kept any form that was over 0.04 eV lower with no O–O or metal–metal bond. A wider search can still find lower ones. A sputtered or ALD film isn't made so, and its structure may differ.", "known_errors": "At 34 sites r²SCAN's search was repeated with twice the effort and another seed. Of their 50 lowest barriers, 37 stayed within 0.05 eV. The rest moved by a median of 24%, and three several-fold, mostly as the defect began in another form. At the full cutoff and with opposite finite differences, 12 hops' r²SCAN prefactors moved by 0.08 of a decade (root mean square; 20%), but the harmonic approximation itself wasn't tested. Converged again in cells eight times as large, in r²SCAN at the lower cutoff, 61 barriers moved by 0.10 eV (root mean square; 12% of their mean), and most where the defect rearranges the film widely. Nine more had saddles whose filled level lay over r²SCAN's conduction edge or within 0.3 eV of it, and at least four of those ionised. Even with their electrons kept at the defect, the nine fell by 25% on average (17% in HSE06 at those structures), and two by over 75%. At the same structures, 31 r²SCAN barriers differed in VASP by 0.05 eV (root mean square; 6%). Against the RPA at the same structures, 36 barriers of defects with H were on average 12% lower in r²SCAN, and 7 to 8% in HSE06 and DD-PBE0, while HISS's scattered by 12%. For 24 of bare vacancies, the root mean square difference was 5% in HSE06 and DD-PBE0, 10% in r²SCAN and 14% in HISS.", "lab_check": "We found no measured barrier or rate that is known to be this defect's, so these values are unchecked. Models of films' anneals and transistors' drift that were built on like calculations have missed their tests against measurements.", "cell": {"atoms": "In54 Ga18 O108", "side_Å": 13.26, "film's_density_g/cm³": 6.51}, "site": "cell 4, site 170 (In3), an O that was chosen at random, apart from its cell's others", "charges": [{"charge": "+1", "start": {"vacant_O_site_in_the_perfect_film": {"its_metals_(and_how_many_O_each_has)": "In at 2.06 Å (5 O), In at 2.07 Å (6 O), In at 2.10 Å (6 O)", "Bader_charge_e": -1.27, "electron's_potential_energy_over_the_mean_at_O_eV": 0.54}, "hydrogen_is": "H on metal", "hydrogen": [{"nearest_O_Å": 2.664, "its_metals": "In at 2.00 Å (6 O), In at 2.04 Å (5 O), In at 2.17 Å (5 O)", "Bader_charge_e": -0.49}]}, "search": "36 relaxations at neighbouring places, 18 NEBs and 28 saddles", "ionising": "It can give electrons to the conduction band, as it becomes a hydroxyl. In r²SCAN the lowest such way found has its top 1.26 eV over the start. That is only an upper bound, and has no rate, since the band lies well over its true edge at this k-point.", "hops": [{"hop": "from H on metal to a hydroxyl", "saddles_on_the_way": 1, "H_moves_Å": [2.08], "film's_change": {"furthest_move": "In by 0.35 Å", "bonds_broken": "1 In–O"}, "saddle": {"its_unstable_mode_moves_most": "H", "hydrogen": [{"nearest_O_Å": 1.429, "next_O_Å": 2.64, "between_those_O_Å": 2.73, "nearest_O's_metals": "In at 2.11 Å (5 O), In at 2.13 Å (5 O), In at 2.28 Å (5 O)", "its_metals": "In at 2.11 Å (5 O), In at 2.26 Å (5 O), In at 2.45 Å (5 O)", "Bader_charge_e": -0.11}], "atoms_within_3.5_Å_of_the_moving_H_xyz": "H 0.00 0.00 0.00; O -1.05 0.22 -0.94; In 2.04 -0.49 0.16; In -0.90 2.03 0.43; In -0.32 -0.66 2.34; O -2.02 0.64 1.58; In -2.59 -0.92 -0.05; O -1.32 -2.18 1.06; O 1.04 -1.68 -1.98; O 1.59 -2.17 1.26; In -0.58 -0.46 -2.91; O 2.64 0.86 -1.34; O 0.69 3.00 -0.58; In 0.41 -3.40 0.22", "imaginary_wavenumber_cm⁻¹": 1320}, "end": {"hydrogen_is": "a hydroxyl", "hydrogen": [{"nearest_O_Å": 0.979, "next_O_Å": 2.27, "between_those_O_Å": 2.91, "nearest_O's_metals": "In at 2.17 Å (5 O), In at 2.18 Å (5 O), In at 2.49 Å (5 O)", "Bader_charge_e": 0.54}], "trapped_electrons": {"of_the_highest_filled_level": "In with 4 O has 12% (and gains 0.48 e), In with 6 O has 10% (and gains 0.34 e), In with 5 O has 8% (and gains 0.29 e)", "closest_of_those_metals": "In–In at 3.12 Å, against 3.42 in the perfect film"}}, "end_over_the_start_eV": {"r²SCAN": 0.3, "HSE06": 0.23, "DD-PBE0": 0.25, "HISS": 0.47, "HSE06, relaxed": 0.2}, "barrier_eV": {"r²SCAN": 1.15, "HSE06": 1.18, "DD-PBE0": 1.2, "HISS": 1.44, "HSE06, relaxed": 1.16}, "barrier's_range_across_methods": {"eV": 0.29, "percent_of_their_mean": 24}, "zero-point_change_eV": -0.06, "rates": {"100 °C": {"prefactor_THz": 550.0, "log10_of_the_rate_per_second": {"r²SCAN": -0.7, "HSE06": -1.2, "DD-PBE0": -1.5, "HISS": -4.7, "HSE06, relaxed": -1.0}, "range_in_decades": 3.9, "H's_rate_over_D's": 4.0}, "250 °C": {"prefactor_THz": 180.0, "log10_of_the_rate_per_second": {"r²SCAN": 3.2, "HSE06": 2.9, "DD-PBE0": 2.7, "HISS": 0.4, "HSE06, relaxed": 3.0}, "range_in_decades": 2.8, "H's_rate_over_D's": 2.1}, "400 °C": {"prefactor_THz": 120.0, "log10_of_the_rate_per_second": {"r²SCAN": 5.5, "HSE06": 5.2, "DD-PBE0": 5.1, "HISS": 3.3, "HSE06, relaxed": 5.4}, "range_in_decades": 2.2, "H's_rate_over_D's": 1.8}}}, {"hop": "from H on metal to a hydroxyl", "saddles_on_the_way": 1, "H_moves_Å": [2.6], "film's_change": {"furthest_move": "In by 1.35 Å", "move_over_0.5_Å": "1 In and 3 O", "bonds_broken": "5 In–O", "bonds_made": "3 In–O and 1 Ga–O"}, "saddle": {"its_unstable_mode_moves_most": "H", "hydrogen": [{"nearest_O_Å": 1.485, "its_metals": "In at 1.89 Å (5 O), In at 2.38 Å (5 O)", "Bader_charge_e": -0.09}], "atoms_within_3.5_Å_of_the_moving_H_xyz": "H 0.00 0.00 0.00; O -0.01 0.35 1.44; In -0.61 -1.79 -0.15; In -1.11 0.93 -1.88; O -2.44 -0.36 -0.82; O -0.64 2.60 -0.43; In 0.52 2.42 1.30; In 2.00 -0.73 1.86; O 2.81 -0.64 -0.33; O 0.86 -2.47 1.35; O 1.09 -2.96 -1.16; In 1.88 -1.60 -2.41; O 2.22 2.66 -0.06", "imaginary_wavenumber_cm⁻¹": 1330}, "end": {"hydrogen_is": "a hydroxyl", "hydrogen": [{"nearest_O_Å": 0.98, "next_O_Å": 1.95, "between_those_O_Å": 2.93, "nearest_O's_metals": "In at 2.19 Å (5 O), In at 2.37 Å (6 O), In at 2.45 Å (6 O)", "Bader_charge_e": 0.59}], "trapped_electrons": {"of_the_highest_filled_level": "In with 4 O has 16% (and gains 0.52 e), In with 6 O has 11% (and gains 0.34 e), In with 5 O has 6% (and gains 0.17 e)", "closest_of_those_metals": "In–In at 3.02 Å, against 3.42 in the perfect film"}}, "end_over_the_start_eV": {"r²SCAN": -0.44, "HSE06": -0.57, "DD-PBE0": -0.54, "HISS": -0.38, "HSE06, relaxed": -0.57}, "barrier_eV": {"r²SCAN": 1.48, "HSE06": 1.47, "DD-PBE0": 1.49, "HISS": 1.67, "HSE06, relaxed": 1.39}, "barrier's_range_across_methods": {"eV": 0.28, "percent_of_their_mean": 19}, "zero-point_change_eV": -0.04, "rates": {"100 °C": {"prefactor_THz": 120.0, "log10_of_the_rate_per_second": {"r²SCAN": -5.9, "HSE06": -5.8, "DD-PBE0": -6.1, "HISS": -8.5, "HSE06, relaxed": -4.7}, "range_in_decades": 3.8, "H's_rate_over_D's": 3.8}, "250 °C": {"prefactor_THz": 45.0, "log10_of_the_rate_per_second": {"r²SCAN": -0.6, "HSE06": -0.5, "DD-PBE0": -0.7, "HISS": -2.5, "HSE06, relaxed": 0.3}, "range_in_decades": 2.7, "H's_rate_over_D's": 2.1}, "400 °C": {"prefactor_THz": 33.0, "log10_of_the_rate_per_second": {"r²SCAN": 2.4, "HSE06": 2.5, "DD-PBE0": 2.3, "HISS": 1.0, "HSE06, relaxed": 3.1}, "range_in_decades": 2.1, "H's_rate_over_D's": 1.7}}}, {"hop": "H moves among the metals", "saddles_on_the_way": 2, "H_moves_Å": [4.79], "film's_change": {"furthest_move": "O by 1.19 Å", "move_over_0.5_Å": "4 O, 2 Ga and 1 In", "bonds_broken": "5 In–O and 1 Ga–O", "bonds_made": "2 In–O"}, "saddle": {"its_unstable_mode_moves_most": "H", "hydrogen": [{"nearest_O_Å": 2.258, "its_metals": "In at 1.83 Å (6 O), In at 2.41 Å (5 O)", "Bader_charge_e": -0.42}], "atoms_within_3.5_Å_of_the_moving_H_xyz": "H 0.00 0.00 0.00; In -1.32 0.98 0.81; O 2.25 0.01 0.15; O -2.21 -0.58 -0.64; In 1.32 -1.15 1.65; O -0.06 0.16 2.56; In 0.48 1.87 -1.83; O 0.68 -0.10 -2.61; O -0.23 2.76 -0.07; In 1.98 -1.45 -1.30; O 0.07 -2.55 -1.28; In -1.16 -1.09 -2.39", "imaginary_wavenumber_cm⁻¹": 238}, "end": {"hydrogen_is": "H on metal", "hydrogen": [{"nearest_O_Å": 2.376, "its_metals": "In at 1.82 Å (5 O), In at 1.90 Å (5 O)", "Bader_charge_e": -0.42}]}, "end_over_the_start_eV": {"r²SCAN": 1.31, "HSE06": 1.05, "DD-PBE0": 1.05, "HISS": 0.86, "HSE06, relaxed": 1.08}, "barrier_eV": {"r²SCAN": 1.86, "HSE06": 1.64, "DD-PBE0": 1.64, "HISS": 1.54, "HSE06, relaxed": 1.68}, "barrier's_range_across_methods": {"eV": 0.33, "percent_of_their_mean": 19}, "zero-point_change_eV": 0.05, "rates": {"100 °C": {"prefactor_THz": 0.8, "log10_of_the_rate_per_second": {"r²SCAN": -13.2, "HSE06": -10.3, "DD-PBE0": -10.2, "HISS": -8.8, "HSE06, relaxed": -10.7}, "range_in_decades": 4.4, "H's_rate_over_D's": 1.2}, "250 °C": {"prefactor_THz": 1.1, "log10_of_the_rate_per_second": {"r²SCAN": -5.9, "HSE06": -3.8, "DD-PBE0": -3.8, "HISS": -2.8, "HSE06, relaxed": -4.1}, "range_in_decades": 3.1, "H's_rate_over_D's": 1.2}, "400 °C": {"prefactor_THz": 1.2, "log10_of_the_rate_per_second": {"r²SCAN": -1.8, "HSE06": -0.2, "DD-PBE0": -0.2, "HISS": 0.6, "HSE06, relaxed": -0.5}, "range_in_decades": 2.4, "H's_rate_over_D's": 1.2}}}]}], "note_on_the_runs": "A run of rough relaxations has up to four, with the time of all and the steps of the longest.", "run_times": ["rough r²SCAN relaxations of a search, in our DFT code, 9 runs (180 atoms): 394 to 846 s each on 8 vCPUs (AMD EPYC).", "rough r²SCAN bands, with their saddles and descents, in our DFT code, 18 runs (180 atoms): 454 to 2,429 s each on 8 vCPUs (AMD EPYC, Intel Xeon).", "r²SCAN saddle search and single point, in our DFT code, 4 runs (180 atoms): 313 to 389 s each on 8 vCPUs (AMD EPYC).", "single points in HSE06, DD-PBE0, HISS, with the search for lower states, in our DFT code, 6 runs (180 atoms): 38 to 102 s each on one H200.", "HSE06 saddle search and single point, in our DFT code, 3 runs (180 atoms): 29 to 67 s each on one H200.", "r²SCAN relaxation and single point, in our DFT code, 3 runs (180 atoms): 311 to 336 s each on 8 vCPUs (AMD EPYC).", "HSE06 relaxation and single point, in our DFT code, 3 runs (180 atoms): 21 to 24 s each on one H200.", "the whole cell's rough r²SCAN force constants, by finite differences, in our DFT code, 4 runs (180 atoms): 199 to 217 s each on one H200."]}